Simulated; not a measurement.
{"subject": "The ideal tensile strength of the Σ3 (111)[1-10] symmetric tilt boundary of IrAl (CsCl type)", "series": ["Tensile strength of grain boundaries in IrAl (CsCl type): symmetric tilt about [1-10]", "Tensile strength of grain boundaries in IrAl (CsCl type): symmetric tilt about [11-2]", "Tensile strength of grain boundaries in IrAl (CsCl type): twist on (111)", "Tensile strength of grain boundaries in IrAl (CsCl type): the misorientation of the (111) twin, on other planes through [1-10]", "Tensile strength of the Σ3 (111)[1-10] symmetric tilt boundary in CsCl type crystals"], "method": "Plane-wave PAW DFT in VASP 6.6.1 (our patched build, which its runs name), at 0 K, without vibrations or spin–orbit coupling. A periodic bicrystal is stretched along its boundaries' normal, with its width held at the bulk's and no shear strain, and its atoms are relaxed at each step. The strength is the highest normal stress on that path. r²SCAN, PBEsol and RPBE each have a path of their own, on their own lattice and with their own random shaking. The cell is too small for a crack or a dislocation to start locally, so this is an ideal strength, far above a real one. The cell has 32 sites, is 4.2 Å across at its narrowest, and has two equivalent boundaries about 14 Å apart. Their starting form was proposed by a search on potentials, relaxed by DFT in our DFT code, and scaled to VASP's lattice. Strains count from that clean cell's height. The steps are of 3% strain, until the stress has fallen by a fifth, or for three steps after its highest. Two more, of 1.5% and 0.75%, then start from the highest point so far. Each step's start is shaken by 0.02 Å, and relaxed without symmetry, by an optimiser of ours, to 0.008 eV/Å, or until its stress is 30% under the highest. So a stress that is marked as not fully relaxed shows only where we stopped, and might have fallen to nothing. No test for saddles follows, and the highest point usually lies slightly past an instability. The perfect crystal is stretched along the same direction, but unshaken and in its smallest cell, so no slip or longer wave can lower its strength. The datasets are Al and Ir, the cutoff is 450 eV, and the Gaussian smearing is 0.15 eV. The bicrystal's mesh is 8×8×1. Stresses are corrected for the basis's own (Pulay) stress, which was found from the bulk's energies, and is +0.0 GPa in r²SCAN. The k-points that are listed for the lattice's runs are counted before the crystal's symmetry reduced them. The paths have no spin. r²SCAN's highest point is also solved from a start with parallel moments on its transition metals, though a rough first run in PBEsol can remove weak ones.", "known_errors": "In our tests, other shaking and a finer k-mesh changed 15 strengths of six boundaries by a median 2%, but one by over 10% (Cu with Bi), and moved Cu's stresses before the peak by up to 9% of its strength, and Al's by about 5%. Merely rerunning an Ir boundary that rearranges changed its strength by up to 12%. Doubling the cell's narrow side lowered the strength of Mo's Σ5 (310) by 11%, and made the Σ3 (111) of Mo and W give way sooner too, but didn't change that of NiAl's Σ5 (310). A second code, our DFT code, with the unstretched cell's height and shear relaxed, gave seven r²SCAN strengths from 5% lower to 0.5% higher. ", "lab_check": "Ideal strengths of grain boundaries have no lab check, as real ones fail from flaws at far lower stresses.", "the_perfect_crystal": {"strain_percent_and_stress_GPa": {"r²SCAN": [[0.0, 0.1], [3.0, 11.5], [6.0, 19.7], [9.0, 25.5], [12.0, 29.7], [15.0, 32.8], [18.0, 34.7], [21.0, 35.8], [24.0, 36.4], [27.0, 36.6], [28.5, 36.6], [29.25, 36.6], [30.0, 36.6], [33.0, 36.3], [36.0, 35.8]], "PBEsol": [[0.0, 0.0], [3.0, 11.1], [6.0, 19.0], [9.0, 24.6], [12.0, 28.7], [15.0, 31.6], [18.0, 33.4], [21.0, 34.5], [24.0, 35.2], [27.0, 35.5], [30.0, 35.7], [30.75, 35.7], [31.5, 35.6], [33.0, 35.5], [36.0, 35.2], [39.0, 34.7]], "RPBE": [[0.0, 0.1], [3.0, 9.8], [6.0, 16.8], [9.0, 21.6], [12.0, 25.1], [15.0, 27.5], [18.0, 29.0], [21.0, 29.8], [24.0, 30.4], [27.0, 30.7], [30.0, 30.7], [30.75, 30.7], [31.5, 30.6], [33.0, 30.5], [36.0, 30.1], [39.0, 29.7]]}, "strength_GPa": {"r²SCAN": 36.6, "PBEsol": 35.7, "RPBE": 30.7}, "r²SCAN_at_the_highest_stress": {"mean_sideways_stress_GPa": 24.0, "shear_stress_on_the_plane_GPa": 0.0}}, "the_boundary": {"strain_percent_and_stress_GPa": {"r²SCAN": [[0.0, -0.1], [3.0, 10.0], [6.0, 17.4], [9.0, 22.9], [12.0, 26.8], [15.0, 29.2], [15.75, 20.3, "not fully relaxed"], [16.5, 19.4, "not fully relaxed"], [18.0, 20.2, "not fully relaxed"]], "PBEsol": [[0.0, 0.4], [3.0, 10.1], [6.0, 17.3], [9.0, 22.6], [12.0, 26.4], [15.0, 29.0], [16.5, 29.8], [17.25, 20.5, "not fully relaxed"], [18.0, 20.1, "not fully relaxed"]], "RPBE": [[0.0, 0.1], [3.0, 8.7], [6.0, 14.9], [9.0, 19.5], [12.0, 22.7], [15.0, 24.8], [15.75, 25.2], [16.5, 17.2, "not fully relaxed"], [18.0, 17.1, "not fully relaxed"]]}, "strength_GPa": {"r²SCAN": 29.2, "PBEsol": 29.8, "RPBE": 25.2}, "r²SCAN_at_the_highest_stress": {"mean_sideways_stress_GPa": 17.9, "shear_stress_on_the_plane_GPa": 0.0}, "r²SCAN_structures": {"most_stretched_bond": {"atoms": "Al–Ir", "length_A": {"at_0_percent": 2.97, "at_the_highest_stress": 3.65}, "its_nearer_atom_from_a_boundary_A": 0.0}, "roomiest_hole": {"at_0_percent": {"radius_to_the_nearest_nucleus_A": 2.1, "that_atom's_first_distance_from_a_boundary_A": 2}, "at_the_highest_stress": {"radius_to_the_nearest_nucleus_A": 2.3, "that_atom's_first_distance_from_a_boundary_A": 2}, "at_18_percent_not_fully_relaxed": {"radius_to_the_nearest_nucleus_A": 2.8, "that_atom's_first_distance_from_a_boundary_A": 1}}, "largest_sideways_slip_between_neighbours_A": {"at_the_highest_stress": 0.0, "at_18_percent_not_fully_relaxed": 1.3}}}, "result": {"strength_GPa": {"r²SCAN": 29.2, "PBEsol": 29.8, "RPBE": 25.2}, "change_from_the_perfect_crystal_percent": {"r²SCAN": -20.4, "PBEsol": -16.5, "RPBE": -18.0}, "agreement": "The methods span 15% of the highest strength. In r²SCAN, PBEsol and RPBE it's weaker than the perfect crystal."}, "structure": {"about": "The bicrystal at its highest stress, relaxed in r²SCAN, in Cartesian Å. Its boundaries began near 0.5 and 0.0 of its height.", "cell": [[4.234, 0.0, 0.0], [2.117, 3.667, 0.0], [0.0, 0.0, 33.263]], "atoms": ["Al 3.19 0.62 -0.02", "Ir 3.18 3.06 1.56", "Al 1.06 1.84 2.34", "Ir 3.18 0.62 3.63", "Al 3.18 3.06 4.39", "Ir 1.06 1.84 5.51", "Al 3.18 0.62 6.37", "Ir 3.18 3.06 7.38", "Al 1.06 1.84 8.31", "Ir 3.18 0.62 9.24", "Al 3.18 3.06 10.25", "Ir 1.06 1.84 11.11", "Al 3.18 0.62 12.23", "Ir 3.18 3.06 12.99", "Al 1.06 1.84 14.28", "Ir 3.18 0.62 15.06", "Al 3.16 3.05 16.64", "Ir 3.18 0.62 18.20", "Al 1.06 1.84 18.98", "Ir 3.18 3.06 20.27", "Al 3.18 0.62 21.02", "Ir 1.06 1.84 22.14", "Al 3.18 3.06 23.00", "Ir 3.18 0.62 24.01", "Al 1.06 1.84 24.94", "Ir 3.18 3.06 25.88", "Al 3.18 0.61 26.88", "Ir 1.06 1.84 27.75", "Al 3.18 3.06 28.87", "Ir 3.18 0.61 29.62", "Al 1.06 1.84 30.91", "Ir 3.18 3.06 31.69"]}, "run_times": ["r²SCAN stresses of the perfect crystal, for its lattice, in VASP (2 atoms): 94 s on 16 vCPUs (AMD EPYC).", "PBEsol stresses of the perfect crystal, for its lattice, in VASP (2 atoms): 38 s on 16 vCPUs (AMD EPYC).", "RPBE stresses of the perfect crystal, for its lattice, in VASP (2 atoms): 53 s on 16 vCPUs (Intel Xeon).", "r²SCAN relaxation in VASP, 9 runs (32 atoms): 599 to 1,595 s each on 32 vCPUs (AMD EPYC, Intel Xeon).", "r²SCAN single point from other starting moments in VASP (32 atoms): 619 s on 32 vCPUs (Intel Xeon).", "PBEsol relaxation in VASP, 9 runs (32 atoms): 273 to 921 s each on 32 vCPUs (AMD EPYC, Intel Xeon).", "RPBE relaxation in VASP, 9 runs (32 atoms): 265 to 1,240 s each on 32 vCPUs (AMD EPYC, Intel Xeon).", "r²SCAN relaxation in VASP, 15 runs (2 atoms): 50 to 103 s each on 16 vCPUs (AMD EPYC, Intel Xeon).", "r²SCAN single point from other starting moments in VASP (2 atoms): 164 s on 16 vCPUs (Intel Xeon).", "PBEsol relaxation in VASP, 16 runs (2 atoms): 22 to 35 s each on 16 vCPUs (AMD EPYC, Intel Xeon).", "RPBE relaxation in VASP, 16 runs (2 atoms): 23 to 45 s each on 16 vCPUs (AMD EPYC, Intel Xeon)."]}